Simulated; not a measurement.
{"series": "F at the Σ13 (510)[001] symmetric tilt boundary of bcc metals", "what_changes": "the host", "about": "These values are gathered from the members' own records, and the series may have further members that aren't given here. A pair of members is compared in the methods that have both. The methods disagree on it if two put it in opposite orders, each by more than any stated margin, and it's otherwise too close to tell if one is within that margin. Signs are counted likewise. A percentage is null where the mean size is within the margin. Agreement between methods doesn't show that they're right.", "quantities": [{"quantity": "segregation energy, in eV: the guest's lowest form at the boundary less its lowest in the bulk, so negative where it's bound", "methods_and_checks": ["r²SCAN relaxations, from a learned potential's search, with the other methods as single points on those structures, scaled to their own lattices. They're at 0 K, with one guest in a small periodic cell. In our tests on 14 cases in metals, twice the area moved the lowest segregation energy by 0.04 eV on average (6% of the mean size, and at most 0.20 eV), and the change in the work of separation by 0.05 eV on average (5% of the mean size, and at most 0.39 eV). Harder searches on other potentials found a form over 0.05 eV lower, in the bulk or at the boundary, in none of 40 random cases, and on the faces in 1 of 40. This sort missed its lab check, of segregation energies in metals. Differences between guests' enthalpies in one metal were off by 0.43 eV, or 139% of their measured size. The median of three of our higher-energy boundaries stood for a polycrystal. Ours is the lowest site's energy at 0 K, while a measurement is made hot, and averages over many sites."], "members": [{"member": "Mo", "r²SCAN": -2.95, "PBEsol": -2.81, "RPBE": -2.7}, {"member": "W", "r²SCAN": -3.7, "PBEsol": -3.45, "RPBE": -3.36}], "agreement": {"margin": 0.05, "all methods": {"on_each_member's_sign": {"agree": 2, "disagree": 0}, "on_each_pair's_order": {"agree": 1, "disagree": 0}}, "PBEsol against r²SCAN": {"on_each_member's_sign": {"agree": 2, "disagree": 0}, "on_each_pair's_order": {"agree": 1, "disagree": 0}, "mean_difference": 0.195, "mean_absolute_difference_as_percent_of_the_mean_size": 5.9, "mean_absolute_difference_in_changes_between_members_as_percent_of_their_mean_size": 14.7}, "RPBE against r²SCAN": {"on_each_member's_sign": {"agree": 2, "disagree": 0}, "on_each_pair's_order": {"agree": 1, "disagree": 0}, "mean_difference": 0.295, "mean_absolute_difference_as_percent_of_the_mean_size": 8.9, "mean_absolute_difference_in_changes_between_members_as_percent_of_their_mean_size": 12.0}}}, {"quantity": "change in the ideal work of separation, in eV for each guest, when the boundary is parted into two free faces, with the guest in its lowest form on or just under either face", "methods_and_checks": ["r²SCAN relaxations, from a learned potential's search, with the other methods as single points on those structures, scaled to their own lattices. They're at 0 K, with one guest in a small periodic cell. In our tests on 14 cases in metals, twice the area moved the lowest segregation energy by 0.04 eV on average (6% of the mean size, and at most 0.20 eV), and the change in the work of separation by 0.05 eV on average (5% of the mean size, and at most 0.39 eV). Harder searches on other potentials found a form over 0.05 eV lower, in the bulk or at the boundary, in none of 40 random cases, and on the faces in 1 of 40. This sort passed its lab check, of the sign of a guest's effect on cohesion in metals. Most of those measurements are loose, and the size of the change is unchecked."], "members": [{"member": "Mo", "r²SCAN": -2.81, "PBEsol": -2.88, "RPBE": -2.94}, {"member": "W", "r²SCAN": -3.54, "PBEsol": -3.46, "RPBE": -3.69}], "agreement": {"margin": 0.05, "all methods": {"on_each_member's_sign": {"agree": 2, "disagree": 0}, "on_each_pair's_order": {"agree": 1, "disagree": 0}}, "PBEsol against r²SCAN": {"on_each_member's_sign": {"agree": 2, "disagree": 0}, "on_each_pair's_order": {"agree": 1, "disagree": 0}, "mean_difference": 0.005, "mean_absolute_difference_as_percent_of_the_mean_size": 2.4, "mean_absolute_difference_in_changes_between_members_as_percent_of_their_mean_size": 20.5}, "RPBE against r²SCAN": {"on_each_member's_sign": {"agree": 2, "disagree": 0}, "on_each_pair's_order": {"agree": 1, "disagree": 0}, "mean_difference": -0.14, "mean_absolute_difference_as_percent_of_the_mean_size": 4.4, "mean_absolute_difference_in_changes_between_members_as_percent_of_their_mean_size": 2.7}}}]}